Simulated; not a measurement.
{"subject": "Segregation of Bi to the Σ13 (510)[001] symmetric tilt boundary of Mo (bcc)", "series": ["Guests at the Σ13 (510)[001] symmetric tilt boundary of Mo (bcc), in which the guest changes", "Bi at the grain boundaries of Mo (bcc), in which the boundary changes", "Bi at the Σ13 (510)[001] symmetric tilt boundary of bcc metals, in which the host changes"], "method": "Plane-wave PAW r²SCAN, at a cutoff of 450 eV, with no spin–orbit coupling, zero-point energy or entropy. The periodic cell has 126 sites and one guest for every 0.76 nm² of the boundary, 9.3 Å from its images. Its size is fixed, and its second boundary, whose atoms are held, is 13.2 Å away. The learned potential PET-MAD proposed forms at the boundary from 22 starts. r²SCAN relaxed 7 of those forms, mostly the likeliest to be lowest. The perfect crystal, in a cell of 128 sites, was searched likewise. The starts had the guest both on sites and in holes, and an atom that it replaces goes to the perfect crystal. A guest beside a vacancy wasn't tried, and a large one may lie lower there. Relaxations ran to 0.015 eV/Å, looser than the program's default, on 6 k-points with a Gaussian smearing of 0.25 eV. Each energy is a single point on 30 k-points, at a smearing of 0.15 eV, with a search for lower electronic states, extrapolated to no smearing. In those the program solves a few k-points and interpolates to the rest, which isn't its default, and the search's trials take a coarser mesh. The other cells' meshes are about as dense. The other methods are such single points on r²SCAN's lowest structures, scaled to their own volume of Mo: PBEsol (300 eV, lengths × 0.9932) and RPBE (300 eV, lengths × 1.008). Neighbours are an element's atoms up to 1.25 times as far as its nearest. A segregation energy is a form's energy less that of the guest's lowest form in the perfect crystal, so a negative one means that the boundary binds it. Whether the guest would dissolve or precipitate isn't tested.", "known_errors": "In our tests on 14 cases in metals, twice the area moved the lowest segregation energy by 0.04 eV on average (6% of the mean size, and at most 0.20 eV), and the change in the work of separation by 0.05 eV on average (5% of the mean size, and at most 0.39 eV). Harder searches on other potentials found a form over 0.05 eV lower, in the bulk or at the boundary, in none of 40 random cases, and on the faces in 1 of 40.", "lab_check": "This sort missed its lab check, of segregation energies in metals. Differences between guests' enthalpies in one metal were off by 0.43 eV, or 139% of their measured size. The median of three of our higher-energy boundaries stood for a polycrystal. Ours is the lowest site's energy at 0 K, while a measurement is made hot, and averages over many sites.", "clean_boundary": {"method": "r²SCAN", "crystal": "bcc", "sigma": 13, "disorientation_deg": 22.62, "energy_J_m2": 1.951, "excess_volume_A": 0.21, "work_of_separation_J_m2": 4.9, "roomiest_hole_radius_A": 2.31, "roomiest_hole_radius_in_the_bulk_A": 1.76, "repeat_in_coincidence_cells": 1, "found_by": "A search of 3,068 trials on interatomic potentials, ranked by the learned PET-MAD, varied the grains' slide, the boundary's number of atoms and its repeat, at the crystal's composition. r²SCAN relaxed the lowest candidates, and this is the lowest of those that ended soundly, or the simplest that ties with it."}, "in_the_perfect_crystal": [{"form": "in place of Mo", "r²SCAN": {"site_without_the_guest": {"neighbours": "14 Mo at a mean 2.91 Å", "Voronoi_volume_A3": 15.6}, "guest_to_neighbours_A": {"Mo": [2.82, 2.82, 2.82, 2.82, 2.82, 2.82, 2.82, 2.82, 3.16, 3.16, 3.16, 3.16, 3.16, 3.16]}, "guest_Voronoi_volume_A3": 16.9, "largest_move_of_the_host_A": 0.09, "guest_Bader_charge_e": -0.39}}], "at_the_boundary": [{"form": "in place of Mo, on the plane (the roomiest site)", "such_places_per_nm2": 3.95, "r²SCAN": {"site_without_the_guest": {"neighbours": "15 Mo at a mean 3.09 Å", "Voronoi_volume_A3": 18.9}, "guest_to_neighbours_A": {"Mo": [3.0, 3.0, 3.0, 3.0, 3.08, 3.08, 3.08, 3.08, 3.15, 3.15, 3.19, 3.19, 3.36, 3.62, 3.62]}, "guest_Voronoi_volume_A3": 20.7, "largest_move_of_the_host_A": 0.15, "guest_Bader_charge_e": -0.29, "segregation_energy_eV": -1.93}}, {"form": "in place of Mo, 2.2 Å from the plane", "such_places_per_nm2": 7.9, "r²SCAN": {"site_without_the_guest": {"neighbours": "12 Mo at a mean 2.89 Å", "Voronoi_volume_A3": 16.5}, "guest_off_that_site_A": 0.34, "guest_to_neighbours_A": {"Mo": [2.75, 2.75, 2.85, 2.85, 2.87, 2.95, 2.95, 3.16, 3.16, 3.18, 3.18]}, "guest_Voronoi_volume_A3": 18.9, "largest_move_of_the_host_A": 0.32, "guest_Bader_charge_e": -0.42, "segregation_energy_eV": -1.3}}, {"form": "in place of Mo, 1.3 Å from the plane", "such_places_per_nm2": 7.9, "r²SCAN": {"site_without_the_guest": {"neighbours": "10 Mo at a mean 2.78 Å", "Voronoi_volume_A3": 16.1}, "guest_to_neighbours_A": {"Mo": [2.62, 2.72, 2.72, 2.85, 2.85, 2.88, 2.88, 3.01, 3.19, 3.19, 3.2]}, "guest_Voronoi_volume_A3": 18.2, "largest_move_of_the_host_A": 0.21, "guest_Bader_charge_e": -0.37, "segregation_energy_eV": -0.91}}, {"form": "in place of Mo, 1.6 Å from the plane", "such_places_per_nm2": 7.9, "r²SCAN": {"site_without_the_guest": {"neighbours": "14 Mo at a mean 2.93 Å", "Voronoi_volume_A3": 16.0}, "guest_to_neighbours_A": {"Mo": [2.77, 2.77, 2.82, 2.83, 2.87, 2.97, 2.97, 3.09, 3.1, 3.17, 3.18, 3.18, 3.43]}, "guest_Voronoi_volume_A3": 18.1, "largest_move_of_the_host_A": 0.36, "guest_Bader_charge_e": -0.39, "segregation_energy_eV": -0.67}}, {"form": "in place of Mo, 3.5 Å from the plane", "such_places_per_nm2": 7.9, "r²SCAN": {"site_without_the_guest": {"neighbours": "13 Mo at a mean 2.89 Å", "Voronoi_volume_A3": 15.7}, "guest_to_neighbours_A": {"Mo": [2.81, 2.81, 2.81, 2.81, 2.83, 2.83, 2.83, 2.84, 3.09, 3.15, 3.18, 3.18, 3.22]}, "guest_Voronoi_volume_A3": 17.1, "largest_move_of_the_host_A": 0.2, "guest_Bader_charge_e": -0.38, "segregation_energy_eV": -0.11}}, {"form": "in place of Mo, on the plane (the tightest site)", "such_places_per_nm2": 3.95, "r²SCAN": {"site_without_the_guest": {"neighbours": "13 Mo at a mean 2.84 Å", "Voronoi_volume_A3": 15.0}, "guest_to_neighbours_A": {"Mo": [2.75, 2.75, 2.75, 2.75, 2.81, 2.81, 2.82, 2.82, 2.99, 2.99, 3.19, 3.19, 3.29]}, "guest_Voronoi_volume_A3": 16.4, "largest_move_of_the_host_A": 0.11, "guest_Bader_charge_e": -0.41, "segregation_energy_eV": -0.09}}], "lowest_form": {"segregation_energy_eV": {"r²SCAN": -1.93, "PBEsol": -1.92, "RPBE": -1.9}, "agreement": "The methods agree on the sign. In r²SCAN, PBEsol and RPBE the boundary binds the guest. They span 0.03 eV, or 2% of the largest."}, "cohesion": {"method": "The cell is parted at the weakest cut that was found for the clean boundary (others may be as weak) by 13 Å of vacuum, with a dipole correction, and relaxed. The change in the work of separation is the guest's energy on the faces less that in its lowest form at the boundary (Rice and Wang's measure), so a positive one strengthens it and a negative one embrittles it. This is ideal brittle parting, with no plasticity, and it matters only as far as the guest gathers there. r²SCAN relaxed 4 of the potential's forms on the faces.", "lab_check": "This sort passed its lab check, of the sign of a guest's effect on cohesion in metals. Most of those measurements are loose, and the size of the change is unchecked.", "with_the_guest_in_its_lowest_form_on_or_just_under_either_face": {"form": "added, 1.1 Å beyond the outermost plane of a face", "r²SCAN": {"guest_to_neighbours_A": {"Mo": [2.92, 2.92, 2.95, 2.95, 3.16, 3.33]}, "largest_move_of_the_host_A": 0.16, "guest_Bader_charge_e": -0.46, "change_in_work_function_eV": 0.11, "segregation_energy_eV": -4.76}, "change_in_work_of_separation_eV_per_guest": {"r²SCAN": -2.83, "PBEsol": -2.62, "RPBE": -2.63}, "at_this_coverage": {"r²SCAN": {"J_m2": -0.6, "percent_of_the_clean_work": -12.2}}, "agreement": "The methods agree on the sign. In r²SCAN, PBEsol and RPBE it lowers the work of separation of the boundary. They span 0.21 eV, or 7% of the largest."}, "with_the_guest_left_where_that_cut_finds_it": {"form": "in place of Mo, in the outermost plane of a face", "r²SCAN": {"site_without_the_guest": {"neighbours": "9 Mo at a mean 2.90 Å"}, "guest_off_that_site_A": 0.75, "guest_to_neighbours_A": {"Mo": [3.04, 3.04, 3.11, 3.11, 3.17, 3.23, 3.23, 3.36, 3.69]}, "largest_move_of_the_host_A": 0.06, "guest_Bader_charge_e": -0.33, "change_in_work_function_eV": -0.03, "segregation_energy_eV": -4.55}, "change_in_work_of_separation_eV_per_guest": {"r²SCAN": -2.63, "PBEsol": -2.46, "RPBE": -2.44}, "at_this_coverage": {"r²SCAN": {"J_m2": -0.55, "percent_of_the_clean_work": -11.3}}, "agreement": "The methods agree on the sign. In r²SCAN, PBEsol and RPBE it lowers the work of this parting, which isn't the easiest. They span 0.19 eV, or 7% of the largest."}}, "structure": {"about": "The lowest form at the boundary, relaxed in r²SCAN, in Å, from the guest outwards. The boundary is normal to z.", "cell": [[4.726, 8.033, 0.0], [-4.726, 8.033, 0.0], [0.0, 0.0, 26.383]], "atoms": "Bi 0.00 0.00 0.00; Mo 1.59 0.99 -2.34; Mo -1.60 0.99 2.34; Mo -1.61 0.99 -2.34; Mo 1.60 0.99 2.34; Mo 1.60 -2.04 -1.67; Mo -1.60 -2.04 1.67; Mo 1.60 -2.04 1.67; Mo -1.60 -2.04 -1.67; Mo -0.01 2.86 -1.31; Mo 0.01 2.86 1.31; Mo 3.18 -0.23 0.00; Mo -3.18 -0.23 0.00; Mo 0.00 -3.36 0.00; Mo 0.00 -0.84 3.52; Mo -0.01 -0.84 -3.52; Mo 3.15 -0.83 -3.50; Mo -0.01 2.24 -4.23; Mo -3.16 -0.82 3.50; Mo 0.00 2.24 4.23; Mo 3.16 -0.82 3.50; Mo -3.16 -0.83 -3.50; Mo 1.59 4.64 0.00; Mo -1.59 4.64 0.00; Mo -0.01 -3.92 -2.99; Mo 0.00 -3.92 3.00; Mo 1.57 4.14 -2.99; Mo -1.57 4.14 2.99; Mo -1.58 4.14 -2.99; Mo 1.58 4.14 2.99; Mo -1.56 -5.23 1.26; Mo 1.56 -5.23 -1.26; Mo 1.58 -5.23 1.27; Mo -1.58 -5.23 -1.27; Mo 1.57 0.41 -5.39; Mo -1.58 0.41 5.39; Mo 1.58 0.41 5.39; Mo -1.59 0.41 -5.39; Mo 3.15 2.24 -4.19; Mo 1.57 -2.68 -4.78; Mo -1.58 -2.67 4.78; Mo 1.58 -2.67 4.78; Mo -1.58 -2.68 -4.78; Mo -3.15 2.25 4.19; Mo -3.16 2.24 -4.19; Mo 3.15 2.24 4.19; Mo 0.00 6.02 -1.60; Mo 0.00 6.02 1.60; Mo 0.00 -1.44 -6.62; Mo 0.00 -1.44 6.62; Mo 1.57 3.51 -6.01; Mo 1.57 3.51 6.01; Mo -1.58 3.51 6.01; Mo -1.58 3.51 -6.01; Mo 0.00 5.37 -4.76; Mo 0.00 5.37 4.76; Mo 0.00 1.64 -7.23; Mo 0.00 1.65 7.23; Mo 0.00 -7.08 2.22; Mo -0.01 -7.08 -2.22; Mo 3.15 -1.44 -6.62; Mo 3.15 -1.44 6.62; Mo -3.15 -1.44 6.62; Mo -3.16 -1.44 -6.62; Mo 0.00 -4.52 6.02; Mo 0.00 -4.52 -6.02; Mo 3.15 1.65 -7.22; Mo -3.15 1.65 7.22; Mo 3.15 1.65 7.22; Mo -3.16 1.65 -7.22; Mo 1.57 -0.22 -8.47; Mo -1.58 -0.22 8.47; Mo 1.58 -0.22 8.47; Mo -1.58 -0.22 -8.47; Mo 1.57 -3.29 -7.88; Mo -1.58 -3.29 -7.88; Mo -1.57 -3.29 7.88; Mo 1.58 -3.29 7.88; Mo 0.00 4.74 -7.88; Mo 0.00 4.74 7.88; Mo 0.00 -7.62 5.36; Mo -0.01 -7.62 -5.36; Mo 1.58 2.91 9.04; Mo 1.57 2.91 -9.04; Mo -1.58 2.91 9.04; Mo -1.58 2.91 -9.04; Mo 0.00 -2.06 -9.75; Mo 0.00 -2.06 9.75; Mo 0.00 1.02 -10.23; Mo 0.00 1.02 10.23; Mo 0.00 -5.12 9.04; Mo 0.00 -5.13 -9.04; Mo 3.15 -2.06 -9.75; Mo 3.15 -2.06 9.75; Mo -3.15 -2.06 9.76; Mo -3.16 -2.06 -9.75; Mo 3.15 1.02 -10.22; Mo 3.15 1.02 10.22; Mo -3.15 1.02 10.22; Mo -3.16 1.02 -10.22; Mo 0.00 7.82 8.47; Mo 0.00 7.82 -8.47; Mo 1.57 -0.86 11.59; Mo 1.57 -0.86 -11.59; Mo -1.58 -0.86 11.59; Mo -1.58 -0.86 -11.59; Mo -1.58 -3.84 -11.01; Mo 1.57 -3.84 -11.01; Mo -1.58 -3.84 11.01; Mo 1.57 -3.84 11.01; Mo 0.00 4.19 -11.01; Mo 0.00 4.19 11.01; Mo 1.57 2.34 11.92; Mo 1.57 2.34 -11.92; Mo -1.58 2.34 11.92; Mo -1.58 2.34 -11.92; Mo 0.00 0.50 13.19; Mo 0.00 -5.69 11.92; Mo 0.00 -5.69 -11.92; Mo 0.00 -2.65 13.19; Mo 3.15 0.50 13.19; Mo -3.15 0.50 13.19; Mo 0.00 7.17 11.59; Mo 0.00 7.17 -11.59; Mo 3.15 -2.65 13.19; Mo -3.15 -2.65 13.19"}, "run_times": ["relaxations with the learned potential PET-MAD, which propose the guest's sites, 3 runs (126 to 128 atoms): 125 to 168 s each on 16 vCPUs (AMD EPYC).", "r²SCAN relaxation, 14 runs (126 to 129 atoms): 174 to 1,441 s each on 8 vCPUs (AMD EPYC, AMD EPYC 9755, Intel Xeon).", "r²SCAN single point, with a search for lower electronic states, in the DFT code, 8 runs (126 to 128 atoms): 340 to 1,194 s each on 16 vCPUs (AMD EPYC, Intel Xeon).", "PBEsol stresses of the perfect crystal, for its lattice, in the DFT code (1 atoms): 5 s on 16 vCPUs (AMD EPYC).", "PBEsol single point, with a search for lower electronic states, in the DFT code, 3 runs (126 to 128 atoms): 144 to 268 s each on 16 vCPUs (AMD EPYC, Intel Xeon).", "RPBE stresses of the perfect crystal, for its lattice, in the DFT code (1 atoms): 4 s on 16 vCPUs (AMD EPYC).", "RPBE single point, with a search for lower electronic states, in the DFT code, 3 runs (126 to 128 atoms): 100 to 348 s each on 16 vCPUs (AMD EPYC).", "r²SCAN single point, with a search for lower electronic states, in the DFT code, 2 runs (126 atoms): 40 to 65 s each on one H200.", "PBEsol single point, with a search for lower electronic states, in the DFT code, 2 runs (126 atoms): 19 to 23 s each on one H200.", "RPBE single point, with a search for lower electronic states, in the DFT code, 2 runs (126 atoms): 24 to 25 s each on one H200.", "r²SCAN relaxation (126 atoms): 16 s on one H200.", "r²SCAN relaxation, 4 runs (126 to 127 atoms): 440 to 1,102 s each on 16 vCPUs (AMD EPYC, Intel Xeon).", "r²SCAN relaxation, 2 runs (126 atoms): 20 to 28 s each on one H100.", "r²SCAN single point, with a search for lower electronic states, in the DFT code, 3 runs (126 to 127 atoms): 73 to 102 s each on one H100.", "PBEsol single point, with a search for lower electronic states, in the DFT code, 2 runs (126 to 127 atoms): 27 to 35 s each on one H100.", "RPBE single point, with a search for lower electronic states, in the DFT code, 2 runs (126 to 127 atoms): 28 to 34 s each on one H100."]}